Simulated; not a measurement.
{"material": "Fddd Sc₂Se₃(001) on Fddd InOF(100)", "family": "junctions of semiconductors and insulators", "design": {"substrate": "InOF", "film": "Sc2Se3", "fit": 1}, "method": "One abrupt interface between two stoichiometric slabs in vacuum, at 0 K, with the film strained to the substrate. Indices are on the axes of each space group's standard setting. Each crystal was relaxed beforehand in r²SCAN+rVV10 in VASP. The learned potential PET-MAD ranked its faces and endings, and with D3 chose the arrangement, and but for magnetic metals and some other magnets set the film's thinning and inner displacements and each slab's far face, which DFT holds as they are. r²SCAN+rVV10 in our DFT code (PAW, 480 eV, dipole correction) relaxed up to 6 Å on each side of the interface, and the same atoms of each slab alone, for up to three pairs of endings. The values are those of the pair with the highest work of separation less the cost of its two cuts, which is the potential's less what the bare slabs gain in DFT. Band edges are those of the unstrained bulk crystals in HSE06, plus any spin–orbit shift from r²SCAN in VASP, lined up by the atoms' potentials in each slab's middle, and followed to the interface along any field there.", "check_against_measurements": {"summary": "The valence offsets were compared with published measurements on 103 pairs, whatever face was measured, and the conduction offsets on 40, many of them derived from measured gaps. They were 0.91 and 0.93 eV off (root mean square). Half of the valence offsets were within 0.38 eV, but 19 missed by over 1 eV, and the worst by 3.9 eV. Sorted afterwards, those with a face that is said to be made neutral by a partly filled plane, or with a warning of a field, did no better than predicting no change, and those with a gap of over 6 eV were about 1.2 eV off. The work and the dipole are unchecked. About a fifth of the library was added after this comparison: most of its magnets, ordered alloys and semimetals, every crystal of over 24 atoms, and those with Pr, Nd or a noble gas.", "properties": {"valence offset": {"bar": "missed, with a mean error in a change of 0.92 eV, against a bar of 0.35 and 1.76 for predicting no change", "least_change_taken_as_resolved": "0.95 eV"}, "conduction offset": {"bar": "missed, with a mean error in a change of 0.70 eV, against a bar of 0.35 and 1.42 for predicting no change", "least_change_taken_as_resolved": "0.95 eV"}}}, "known_limit": "Our DFT code often warns that a k-mesh, which is shifted off Γ, lacks the crystal's symmetry. For 107 bulk crystals with that warning, the HSE06 gaps were within 0.1 eV of VASP's. Its effect on the slabs is untested.", "warnings": ["Nothing tests how far the two crystals would react in time, or whether this interface could be grown. Other faces, endings or oxygen contents can give very different values."], "caution": "Some of these results are doubtful; see the notes after them.", "substrate": {"formula": "InOF", "space_group": "Fddd", "lattice_lengths_A": [7.045, 8.39, 10.218], "face": "(100)", "cells_in_the_ending": 1, "outer_planes_before_relaxing": "F, In₂O₂ at 0.9 Å, F₂ at 1.8 Å, In₂O₂ at 2.6 Å (the cut goes through a plane of F₂, and leaves it partly filled, with F)", "on_the_relaxed_bare_face": "each element's outermost atom lies at a depth of 0.0 Å for F, 1.5 Å for O and 1.5 Å for In", "hse06_gap_eV": 3.14, "r2scan_rvv10_gap_without_spin_orbit_coupling_eV": 2.12, "spin_orbit_coupling_included": true, "bare_ionisation_energy_eV": 9.41, "bare_electron_affinity_eV": 6.26}, "film": {"formula": "Sc2Se3", "space_group": "Fddd", "lattice_lengths_A": [7.689, 10.84, 23.003], "face": "(001)", "cells_in_the_ending": 1, "outer_planes_before_relaxing": "ScSe₂, Sc₂Se₂ at 1.9 Å", "on_the_relaxed_bare_face": "each element's outermost atom lies at a depth of 0.0 Å for Se and 0.3 Å for Sc", "note": "The lattice lengths are the unstrained crystal's, and the bare levels the strained film's.", "hse06_gap_eV": 1.25, "r2scan_rvv10_gap_without_spin_orbit_coupling_eV": 0.9, "spin_orbit_coupling_included": true, "bare_ionisation_energy_eV": 5.5, "bare_electron_affinity_eV": 4.25}, "fit": "2 cells of Sc₂Se₃(001) on 2 of InOF(100), with [1-10] along [01-1], in 85.7 Å² and 212 atoms; the film is strained by +3.8% and −0.9% in the plane and −0.8% along its normal", "values": {"valence_offset_eV": 3.25, "conduction_offset_eV": 1.36, "work_of_separation_J_per_m2": 1.19, "shortest_distance_across_A": 1.96, "interface_dipole_eV": -0.66, "alignment": "a broken gap (type III), with the lower conduction edge in InOF and the higher valence edge in Sc₂Se₃"}, "standard_errors": {"valence_offset_eV": 0.2, "conduction_offset_eV": 0.2, "interface_dipole_eV": 0.2}, "definitions": {"valence_offset_eV": "The film's valence edge less the substrate's.", "conduction_offset_eV": "The film's conduction edge less the substrate's.", "work_of_separation_J_per_m2": "The energy to part the interface into two relaxed slabs, with the film still strained.", "shortest_distance_across_A": "The shortest distance between an atom of the substrate and one of the film.", "interface_dipole_eV": "How far joining raises the film's levels against the substrate's, from where a common vacuum level puts them.", "standard_errors": "Rough allowances for tied endings, a field in a slab, charge in r²SCAN's bands or a semimetal's gap on the k-mesh. They aren't statistical, and leave out the method's own error."}, "search": ["the learned potential PET-MAD, with D3's dispersion, relaxed 32 placings, and has a work of separation of 1.31 J/m² for this one", "InOF ends, before relaxing and in one cell of its face, in F, In₂O₂ at 0.9 Å, F₂ at 1.8 Å, In₂O₂ at 2.6 Å (the cut goes through a plane of F₂, and leaves it partly filled, with F)", "Sc₂Se₃ ends, before relaxing and in one cell of its face, in ScSe₂, Sc₂Se₂ at 1.9 Å"], "other_endings": [], "bonding": "shortest distance across 1.96 Å (Sc–F, the film's atom first); contacts within 1.17 times their covalent radii and 0.7 Å of both atoms' shortest: Sc–F 2.3 per nm² at 1.96–2.04 Å, Sc–O 2.3 per nm² at 2.03–2.16 Å, Se–In 3.5 per nm² at 2.59–2.64 Å", "structure": {"cell_A": [[6.611, 0.0, 0.0], [-2.573, 12.969, 0.0], [0.0, 0.0, 56.0]], "symbols": "F In In O O F F In In O O F F In In O O F F In In O O F F In In O O F F In In O O F F In In O O F F In In O O F F In In O O F F In In O O F F In In O O F F In In O O F F In In O O F F In In O O F F In In O O F F In In O O F F In In O O F F In In O O F F In In O O F F In In O O F F In In O O F F In In O O F Sc Se Se Sc Se Se Sc Se Se Sc Sc Se Se Sc Se Se Sc Se Se Sc Sc Se Se Sc Se Se Sc Se Se Sc Sc Se Se Sc Se Se Sc Se Se Sc Sc Se Se Sc Se Se Sc Se Se Sc Sc Se Se Sc Se Se Sc Se Se Sc Sc Se Se Sc Se Se Sc Se Se Sc Sc Se Se Sc Se Se Sc Se Se Sc", "substrate_atoms": 132, "positions_from_the_learned_potential_A": [[-0.12, 7.36, 6.79], [1.62, 1.99, 8.33], [3.78, 4.22, 8.79], [3.8, 2.24, 8.32], [1.71, 4.08, 8.43], [-0.97, 5.09, 8.92], [-0.24, 1.67, 9.35], [4.41, 1.28, 10.07], [0.89, 5.17, 10.03], [2.24, 0.85, 10.08], [3.12, 5.63, 10.18], [4.42, 3.37, 10.84], [1.04, 3.31, 11.09], [4.23, 5.27, 11.97], [1.07, 1.32, 11.83], [-0.24, 5.61, 11.84], [5.53, 0.95, 11.87], [3.0, 1.72, 12.69], [2.34, 4.92, 12.81], [0.42, 4.54, 13.63], [4.9, 1.94, 13.63], [4.89, 4.13, 13.63], [0.44, 2.36, 13.63], [1.65, 0.0, 14.51], [4.96, 0.0, 14.51], [1.6, 1.94, 15.39], [3.73, 4.54, 15.39], [3.74, 2.36, 15.39], [1.58, 4.13, 15.39], [5.65, 4.86, 16.27], [-0.32, 1.62, 16.27], [4.37, 1.3, 17.15], [0.95, 5.19, 17.15], [2.23, 0.89, 17.15], [3.1, 5.6, 17.15], [4.31, 3.24, 18.03], [1.01, 3.24, 18.03], [4.26, 5.19, 18.91], [1.07, 1.3, 18.91], [-0.21, 5.6, 18.91], [5.53, 0.89, 18.91], [2.98, 1.62, 19.79], [2.34, 4.86, 19.79], [0.42, 4.54, 20.68], [4.9, 1.94, 20.68], [4.89, 4.13, 20.68], [0.44, 2.36, 20.68], [0.3, 6.42, 21.66], [5.12, 0.04, 21.56], [1.61, 1.97, 22.44], [3.72, 4.55, 22.42], [3.79, 2.37, 22.49], [1.56, 4.12, 22.47], [5.58, 4.8, 23.51], [-0.28, 1.52, 23.7], [4.3, 1.39, 24.35], [0.95, 5.21, 24.22], [2.23, 1.07, 24.29], [3.08, 5.58, 24.21], [4.34, 3.24, 25.41], [0.94, 3.31, 25.24], [4.36, 5.29, 25.91], [0.73, 1.33, 25.83], [-0.11, 5.66, 26.02], [5.2, 0.67, 26.2], [2.39, 4.9, 26.87], [1.17, 0.88, 6.79], [0.34, 8.47, 8.33], [2.49, 10.7, 8.79], [2.51, 8.72, 8.32], [0.42, 10.56, 8.43], [-2.26, 11.57, 8.92], [-1.53, 8.16, 9.35], [3.12, 7.76, 10.07], [-0.39, 11.65, 10.03], [0.95, 7.33, 10.08], [1.83, 12.12, 10.18], [3.13, 9.86, 10.84], [-0.24, 9.79, 11.09], [2.95, 11.75, 11.97], [-0.21, 7.8, 11.83], [-1.52, 12.09, 11.84], [4.24, 7.43, 11.87], [1.71, 8.21, 12.69], [1.05, 11.41, 12.81], [-0.86, 11.02, 13.63], [3.62, 8.43, 13.63], [3.6, 10.61, 13.63], [-0.85, 8.84, 13.63], [0.37, 6.48, 14.51], [3.67, 6.48, 14.51], [0.31, 8.43, 15.39], [2.44, 11.02, 15.39], [2.46, 8.84, 15.39], [0.3, 10.61, 15.39], [-2.25, 11.35, 16.27], [-1.61, 8.11, 16.27], [3.08, 7.78, 17.15], [-0.33, 11.67, 17.15], [0.94, 7.37, 17.15], [1.81, 12.08, 17.15], [3.03, 9.73, 18.03], [-0.28, 9.73, 18.03], [2.97, 11.67, 18.91], [-0.22, 7.78, 18.91], [-1.49, 12.08, 18.91], [4.24, 7.37, 18.91], [1.7, 8.11, 19.79], [1.05, 11.35, 19.79], [-0.86, 11.02, 20.68], [3.62, 8.43, 20.68], [3.6, 10.61, 20.68], [-0.85, 8.84, 20.68], [-0.94, 12.9, 21.82], [3.68, 6.52, 21.66], [0.33, 8.41, 22.39], [2.33, 11.04, 22.28], [2.44, 8.85, 22.42], [0.23, 10.6, 22.44], [4.19, 11.12, 23.43], [-1.59, 8.27, 23.31], [3.13, 7.78, 24.16], [-0.39, 11.78, 24.1], [0.95, 7.39, 24.19], [1.72, 12.17, 24.05], [2.59, 9.6, 25.14], [-0.26, 9.92, 25.18], [3.15, 11.55, 25.43], [-0.26, 7.96, 25.85], [-1.58, 12.24, 25.72], [4.36, 7.41, 25.84], [3.01, 11.23, 27.47], [1.65, 0.12, 48.85], [3.69, 1.63, 49.21], [3.64, 11.56, 49.21], [2.66, 3.36, 47.4], [0.48, 1.73, 47.23], [0.25, 11.47, 47.23], [4.95, 0.12, 47.37], [3.57, 11.42, 45.45], [3.77, 1.76, 45.45], [1.65, 0.11, 45.32], [-1.93, 9.84, 43.53], [0.19, 11.5, 43.46], [0.53, 1.69, 43.47], [-0.65, 3.35, 41.65], [3.77, 1.79, 41.61], [3.57, 11.4, 41.61], [1.65, 0.11, 41.56], [0.48, 1.79, 39.75], [0.25, 11.41, 39.75], [-1.93, 9.84, 39.7], [1.37, 9.84, 37.81], [3.56, 11.41, 37.76], [3.78, 1.79, 37.76], [4.96, 0.11, 35.95], [0.26, 11.4, 35.9], [0.47, 1.79, 35.9], [-1.93, 9.84, 35.86], [3.84, 1.69, 34.04], [3.5, 11.5, 34.04], [-0.65, 3.35, 33.98], [4.94, 0.12, 32.06], [0.48, 1.76, 32.11], [0.23, 11.42, 32.08], [1.65, 0.06, 30.23], [3.47, 11.53, 30.3], [3.86, 1.66, 30.16], [1.1, 9.9, 29.97], [0.12, 11.66, 28.32], [0.61, 1.82, 28.41], [4.99, 0.07, 28.19], [3.66, 6.6, 48.85], [-0.9, 8.11, 49.21], [1.62, 5.07, 49.21], [-1.93, 9.84, 47.4], [2.49, 8.21, 47.23], [4.84, 4.99, 47.23], [0.36, 6.6, 47.37], [1.55, 4.94, 45.45], [-0.82, 8.25, 45.45], [3.67, 6.59, 45.32], [2.66, 3.35, 43.53], [4.79, 5.02, 43.46], [2.55, 8.17, 43.47], [1.37, 9.84, 41.65], [-0.82, 8.28, 41.61], [1.55, 4.91, 41.61], [3.67, 6.6, 41.56], [2.49, 8.27, 39.75], [4.85, 4.92, 39.75], [2.66, 3.35, 39.7], [-0.64, 3.36, 37.81], [1.54, 4.92, 37.76], [-0.81, 8.27, 37.76], [0.36, 6.6, 35.95], [4.85, 4.91, 35.9], [2.49, 8.28, 35.9], [2.66, 3.35, 35.86], [-0.75, 8.17, 34.04], [1.48, 5.02, 34.04], [1.37, 9.84, 33.98], [0.34, 6.67, 32.04], [2.38, 8.34, 31.89], [4.84, 4.93, 32.15], [3.75, 6.5, 30.42], [1.55, 4.97, 30.34], [-0.99, 8.23, 30.39], [5.95, 3.31, 30.24], [4.87, 5.0, 28.55], [1.46, 8.11, 27.84], [0.82, 5.58, 27.8]], "relaxed_positions_A": [[-0.12, 7.36, 6.79], [1.62, 1.99, 8.33], [3.78, 4.22, 8.79], [3.8, 2.24, 8.32], [1.71, 4.08, 8.43], [-0.97, 5.09, 8.92], [-0.24, 1.67, 9.35], [4.41, 1.28, 10.07], [0.89, 5.17, 10.03], [2.24, 0.85, 10.08], [3.12, 5.63, 10.18], [4.42, 3.37, 10.84], [1.04, 3.31, 11.09], [4.23, 5.27, 11.97], [1.07, 1.32, 11.83], [-0.24, 5.61, 11.84], [5.53, 0.95, 11.87], [3.0, 1.72, 12.69], [2.34, 4.92, 12.81], [0.42, 4.54, 13.63], [4.9, 1.94, 13.63], [4.89, 4.13, 13.63], [0.44, 2.36, 13.63], [1.65, 0.0, 14.51], [4.96, 0.0, 14.51], [1.6, 1.94, 15.39], [3.73, 4.54, 15.39], [3.74, 2.36, 15.39], [1.58, 4.13, 15.39], [5.65, 4.86, 16.27], [-0.32, 1.62, 16.27], [4.37, 1.3, 17.15], [0.95, 5.19, 17.15], [2.23, 0.89, 17.15], [3.1, 5.6, 17.15], [4.31, 3.24, 18.03], [1.01, 3.24, 18.03], [4.26, 5.19, 18.91], [1.07, 1.3, 18.91], [-0.21, 5.6, 18.91], [5.53, 0.89, 18.91], [2.98, 1.62, 19.79], [2.34, 4.86, 19.79], [0.42, 4.54, 20.68], [4.9, 1.94, 20.68], [4.89, 4.13, 20.68], [0.44, 2.36, 20.68], [0.31, 6.46, 21.56], [5.09, 0.01, 21.48], [1.6, 1.99, 22.48], [3.73, 4.55, 22.45], [3.79, 2.37, 22.48], [1.57, 4.13, 22.45], [5.63, 4.82, 23.4], [-0.28, 1.49, 23.6], [4.31, 1.39, 24.36], [0.96, 5.2, 24.25], [2.24, 1.06, 24.29], [3.09, 5.59, 24.2], [4.33, 3.28, 25.31], [0.9, 3.26, 25.13], [4.33, 5.32, 25.96], [0.76, 1.31, 25.87], [-0.12, 5.65, 26.02], [5.23, 0.67, 26.17], [2.34, 4.86, 26.8], [1.17, 0.88, 6.79], [0.34, 8.47, 8.33], [2.49, 10.7, 8.79], [2.51, 8.72, 8.32], [0.42, 10.56, 8.43], [-2.26, 11.57, 8.92], [-1.53, 8.16, 9.35], [3.12, 7.76, 10.07], [-0.39, 11.65, 10.03], [0.95, 7.33, 10.08], [1.83, 12.12, 10.18], [3.13, 9.86, 10.84], [-0.24, 9.79, 11.09], [2.95, 11.75, 11.97], [-0.21, 7.8, 11.83], [-1.52, 12.09, 11.84], [4.24, 7.43, 11.87], [1.71, 8.21, 12.69], [1.05, 11.41, 12.81], [-0.86, 11.02, 13.63], [3.62, 8.43, 13.63], [3.6, 10.61, 13.63], [-0.85, 8.84, 13.63], [0.37, 6.48, 14.51], [3.67, 6.48, 14.51], [0.31, 8.43, 15.39], [2.44, 11.02, 15.39], [2.46, 8.84, 15.39], [0.3, 10.61, 15.39], [-2.25, 11.35, 16.27], [-1.61, 8.11, 16.27], [3.08, 7.78, 17.15], [-0.33, 11.67, 17.15], [0.94, 7.37, 17.15], [1.81, 12.08, 17.15], [3.03, 9.73, 18.03], [-0.28, 9.73, 18.03], [2.97, 11.67, 18.91], [-0.22, 7.78, 18.91], [-1.49, 12.08, 18.91], [4.24, 7.37, 18.91], [1.7, 8.11, 19.79], [1.05, 11.35, 19.79], [-0.86, 11.02, 20.68], [3.62, 8.43, 20.68], [3.6, 10.61, 20.68], [-0.85, 8.84, 20.68], [-0.94, 12.93, 21.76], [3.67, 6.48, 21.55], [0.3, 8.41, 22.43], [2.34, 11.02, 22.31], [2.42, 8.84, 22.39], [0.24, 10.61, 22.41], [4.21, 11.13, 23.39], [-1.66, 8.23, 23.18], [3.11, 7.8, 24.18], [-0.38, 11.77, 24.1], [0.94, 7.38, 24.19], [1.74, 12.17, 24.03], [2.55, 9.64, 25.06], [-0.28, 9.85, 25.05], [3.15, 11.56, 25.45], [-0.23, 7.95, 25.92], [-1.56, 12.21, 25.71], [4.39, 7.44, 25.8], [3.01, 11.24, 27.47], [1.63, 0.13, 48.87], [3.68, 1.64, 49.23], [3.63, 11.57, 49.23], [2.65, 3.37, 47.42], [0.46, 1.74, 47.25], [0.24, 11.48, 47.25], [4.94, 0.13, 47.39], [3.56, 11.44, 45.47], [3.76, 1.78, 45.47], [1.64, 0.12, 45.34], [-1.94, 9.85, 43.55], [0.18, 11.52, 43.48], [0.52, 1.7, 43.49], [-0.66, 3.37, 41.67], [3.76, 1.81, 41.63], [3.55, 11.41, 41.63], [1.64, 0.13, 41.58], [0.46, 1.8, 39.77], [0.24, 11.42, 39.77], [-1.94, 9.85, 39.72], [1.36, 9.85, 37.83], [3.55, 11.42, 37.78], [3.77, 1.8, 37.78], [4.95, 0.13, 35.97], [0.25, 11.41, 35.92], [0.46, 1.81, 35.92], [-1.94, 9.85, 35.88], [3.83, 1.7, 34.06], [3.49, 11.52, 34.06], [-0.66, 3.37, 34.0], [4.94, 0.12, 32.13], [0.47, 1.77, 32.09], [0.22, 11.43, 32.07], [1.66, 0.06, 30.25], [3.46, 11.56, 30.28], [3.86, 1.65, 30.16], [1.1, 9.89, 30.02], [0.12, 11.66, 28.31], [0.62, 1.83, 28.4], [4.99, 0.07, 28.24], [3.65, 6.61, 48.87], [-0.91, 8.13, 49.23], [1.61, 5.09, 49.23], [-1.94, 9.85, 47.42], [2.48, 8.22, 47.25], [4.83, 5.0, 47.25], [0.35, 6.61, 47.39], [1.54, 4.95, 45.47], [-0.84, 8.26, 45.47], [3.66, 6.61, 45.34], [2.65, 3.37, 43.55], [4.77, 5.03, 43.48], [2.54, 8.18, 43.49], [1.36, 9.85, 41.67], [-0.83, 8.29, 41.63], [1.54, 4.93, 41.63], [3.66, 6.61, 41.58], [2.48, 8.29, 39.77], [4.83, 4.93, 39.77], [2.65, 3.37, 39.72], [-0.66, 3.37, 37.83], [1.53, 4.94, 37.78], [-0.82, 8.28, 37.78], [0.35, 6.61, 35.97], [4.84, 4.93, 35.92], [2.48, 8.29, 35.92], [2.65, 3.37, 35.88], [-0.76, 8.18, 34.06], [1.47, 5.03, 34.06], [1.36, 9.85, 34.0], [0.33, 6.67, 32.09], [2.37, 8.35, 31.89], [4.83, 4.94, 32.13], [3.73, 6.54, 30.44], [1.53, 5.0, 30.32], [-0.97, 8.22, 30.36], [5.94, 3.31, 30.28], [4.86, 5.01, 28.53], [1.57, 8.09, 27.78], [0.82, 5.57, 27.82]], "largest_force_eV_per_A": 0.046}, "notes_on_the_results": {"warnings": ["InOF's bare levels, and so the dipole, are those of its partly filled plane, and may be far from a real surface's. So may the line-up, where the crystals hardly bond.", "In r²SCAN's narrower gaps the two crystals' bands overlap, so charge that passes between them may make the offsets too small.", "The joined cell has rearranged, moving an atom of F in InOF by 2.1 Å and an atom of Sc in Sc₂Se₃ by 1.2 Å, and another search could end elsewhere."]}, "run_times": ["structure search with the learned potential PET-MAD and D3 (212 atoms): 587 s on 16 vCPUs (Intel Xeon).", "r²SCAN+rVV10 potentials and edges of a bulk crystal in our DFT code, 2 runs (12 to 20 atoms): 9 to 18 s each on 16 vCPUs (AMD EPYC).", "HSE06 band edges of a bulk crystal in our DFT code (12 atoms): 10 s on 16 vCPUs (AMD EPYC).", "HSE06 band edges of a bulk crystal in our DFT code (20 atoms): 35 s on 60 vCPUs (AMD EPYC).", "r²SCAN+rVV10 relaxation of a slab in our DFT code, 3 runs (80 to 212 atoms): 203 to 2,637 s each on 16 vCPUs (Intel Xeon).", "r²SCAN+rVV10 single point of a slab in our DFT code, 3 runs (80 to 212 atoms): 71 to 476 s each on 16 vCPUs (Intel Xeon)."]}